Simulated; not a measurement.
{"formula": "CsAlSi3O8", "space_group": "P-1", "property": "Bader charges", "method": {"name": "r²SCAN, with Bader's analysis of the density", "program": "our DFT code", "known_error": "In our tests on over 100 crystals, our DFT code's and VASP's mean charges of an element differed by 0.01 e in the median, and by about 0.3 e at most, in perchlorates, where our DFT code's match a calculation with all the electrons."}, "notes": ["A Bader charge is not an oxidation state: in a salt it's usually smaller, and in an alloy it also counts how the atoms share the space.", "Our own script averages the atoms' charges, and gives any maximum of the density on a bond between two like atoms of a non-metal or metalloid to those atoms.", "The remaining notes are on the crystal's structure and ground state.", "The gap in r²SCAN is typically 20 to 30% too narrow, by our tests."], "structure": {"cell": {"a": 7.319, "b": 7.81, "c": 8.038, "alpha": 109.15, "beta": 105.25, "gamma": 104.8}, "sites": [["Cs", "2i", 0.1609, 0.3053, 0.3015], ["Al", "2i", 0.2161, 0.8125, 0.2078], ["Si", "2i", 0.2319, 0.206, 0.8218], ["Si", "2i", 0.3385, 0.6126, 0.8609], ["Si", "2i", 0.3485, 0.8545, 0.6182], ["O", "2i", 0.0182, 0.1578, 0.8471], ["O", "2i", 0.2186, 0.6512, -0.0006], ["O", "2i", 0.236, 0.0093, 0.6734], ["O", "2i", 0.2598, 0.7368, 0.3909], ["O", "2i", 0.2767, 0.3767, 0.7452], ["O", "2i", 0.2764, 0.6897, 0.6975], ["O", "2i", 0.4085, 0.0396, 0.2859], ["O", "2i", 0.4142, 0.2855, 0.0288]], "relaxed_in": "r²SCAN", "starting_structure": "a guess, made by putting other elements into another crystal's structure, and relaxing or resizing it with learned potentials"}, "values": {"mean_charges_e": {"Cs": 0.91, "Al": 2.59, "Si": 3.35, "O": -1.69}, "mean_basin_volumes_Å3": {"Cs": 35.6, "Al": 3.5, "Si": 2.8, "O": 18.2}}, "ground_state": {"method": "r²SCAN", "program": "our DFT code", "energy_above_hull_meV_per_atom": 1, "magnetic_order": "none"}, "run_times": {"this_property": ["Our DFT code, r²SCAN single point with Bader charges (26 atoms, 120 k-points): 26 s on 16 vCPUs (Intel Xeon)."]}}